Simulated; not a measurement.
{"title": "Diffusion of Au through TiB₂, as an interstitial", "series": ["Au in conducting borides, oxides and phosphides, between the sites", "Guests in TiB₂, between the sites"], "method": "Plane-wave PAW DFT in our DFT code, in a neutral periodic cell of the ideal crystal, of fixed size, at 0 K, with no zero-point energy or spin–orbit coupling. The learned potential PET-OMat-S 1.0 proposed starting structures, and gives none of the values. r²SCAN relaxed them with quicker settings: a 2×2×2 k-mesh, a smearing of 0.2 eV, coarser grids, larger cores for a host's late metals, and plane waves that fade out around 390 eV. r²SCAN's energies are single points at those structures, on a 6×6×5 mesh (interpolated from a coarser one) with that cutoff at 450 eV and a search for lower electronic and magnetic states, and are extrapolated from a smearing of 0.1 eV to none. PBEsol, RPBE and optB86b-vdW gave single points on the coarse mesh, with spin only where r²SCAN has moments and with those structures stretched to each one's own lattice, and take r²SCAN's correction for the mesh.", "search": "The potential found 14 forms and tried 83 paths between them. r²SCAN then made 21 relaxations, screened the saddles that could matter by single points, and made 7 climbing-image elastic bands, from bent starts. No saddle's vibrations were calculated. The search lets the guest push out a host atom that stays near, but adds no other defect to the ideal crystal. This is diffusion through the perfect lattice, while in a real film grain boundaries are often much faster.", "definitions": "The migration barrier is the highest saddle of the lowest path found on which the guest can travel without end, over the defect's lowest form. The highest saddle over the guest's own element is the solution energy plus the barrier. The guest comes from face-centred cubic Au. A relaxation volume is by how much the defect would swell the crystal at a fixed shape (which the bulk modulus also assumes), and directions are on the conventional cell's three axes.", "known_errors": "Interstitials' barriers in compounds haven't been checked against measurements. In tests, a final mesh 1.6 times as dense moved 9 barriers by 0.01 eV on average (0.4% of their size, and 0.03 eV at most), and 21 vacancies' formation energies by 0.03 eV on average (1.4% of their size, and 0.13 eV at most). Cells of twice the size moved 14 barriers by 0.09 eV on average (3.0% of their size, and 0.39 eV at most), and 12 vacancies' formation energies by 0.07 eV on average (2.3% of their size, and 0.29 eV at most). VASP in our DFT code's place moved 7 barriers by 0.01 eV on average (0.3% of their size, and 0.02 eV at most), and 4 vacancies' formation energies by 0.01 eV on average (0.3% of their size, and 0.02 eV at most). The search can miss a lower path or form. Of 53 routes that a test searched again, twice as hard and with other potentials, 4 ended with a saddle or a resting form over 0.1 eV lower, and 2 with one that much higher, by up to 23% of the barrier. ", "host": {"name": "TiB₂", "structure": "AlB₂ type", "space_group": "P6/mmm (191)", "r²SCAN lattice constants, Å": [3.025, 3.025, 3.222], "r²SCAN bulk modulus, GPa": 263, "supercell": "192 sites, at least 12.1 Å from their images", "formation energy, eV per atom": {"r²SCAN": -1.12, "PBEsol": -1.13, "RPBE": -1.04, "optB86b-vdW": -1.1}, "r²SCAN mean Bader charges, e": {"Ti": 1.54, "B": -0.77}, "r²SCAN chemical potentials, in eV from the pure elements'": {"Ti-rich": {"Ti": 0.0, "B": -1.68}, "B-rich": {"Ti": -3.36, "B": 0.0}}}, "values": {"migration barrier, eV": {"r²SCAN": 2.81, "PBEsol": 2.89, "RPBE": 2.72, "optB86b-vdW": 2.71}, "solution energy, eV": {"r²SCAN": 11.5, "PBEsol": 11.22, "RPBE": 11.05, "optB86b-vdW": 11.21}, "highest saddle over the guest's own element, eV": {"r²SCAN": 14.31, "PBEsol": 14.11, "RPBE": 13.76, "optB86b-vdW": 13.91}, "directions": "That barrier is for travel within the (0 0 1) plane or any equivalent.", "migration barrier in all three dimensions (an upper bound), eV": {"r²SCAN": 3.43, "PBEsol": 3.36, "RPBE": 3.24, "optB86b-vdW": 3.27}, "with the guest never resting on a host atom's site": {"lowest such form over the lowest of all, eV": {"r²SCAN": 2.42, "PBEsol": 2.45, "RPBE": 2.3, "optB86b-vdW": 2.31}, "migration barrier from that form, eV": {"r²SCAN": 0.39, "PBEsol": 0.44, "RPBE": 0.42, "optB86b-vdW": 0.4}}, "agreement": "r²SCAN, PBEsol, RPBE and optB86b-vdW put the migration barrier from 2.71 to 2.89 eV, a spread of 6% of r²SCAN's value."}, "rates": {"about": "Each is log₁₀ of a rate in s⁻¹, as ν exp(−E/kT) with that functional's energy. ν is 1.7 THz, the frequency in a sine-shaped well of the limiting hop's r²SCAN height, length and mass. That leaves out the entropy and the number of equivalent hops, which can add two or more decades, and an error of 0.1 eV is 0.75 decades at 400 °C.", "one interstitial's passages over the highest saddle": {"100 °C": {"r²SCAN": -25.8, "PBEsol": -26.8, "RPBE": -24.5, "optB86b-vdW": -24.4}, "400 °C": {"r²SCAN": -8.8, "PBEsol": -9.4, "RPBE": -8.1, "optB86b-vdW": -8.1}, "800 °C": {"r²SCAN": -1.0, "PBEsol": -1.4, "RPBE": -0.5, "optB86b-vdW": -0.5}}}, "the lowest form, in r²SCAN": {"form": "The guest is on a site of B, 0.03 Å from its centre. An atom of B (2.1 Å from the guest) lies off the sites, 1.68 Å from an atom of B.", "guest's nearest atoms' distances, Å": {"B": [2.01, 2.01, 2.01, 2.09], "Ti": [2.51, 2.52, 2.54, 2.54]}, "guest's Bader charge, e": -1.43, "guest's Bader volume, Å³": 16.7, "guest's moment, μB": 0.0, "relaxation volume, Å³": 27.5, "atoms around the guest (x y z from it, Å)": "B 1.74 1.00 0.00; B -1.73 1.02 0.05; B 0.02 -2.01 0.05; B 1.10 0.64 -1.66; Ti -1.62 -0.94 -1.66; Ti -1.59 -0.92 1.72; Ti 1.60 -0.93 1.73; Ti -0.01 1.86 1.73; Ti 1.72 -1.19 -1.63; Ti -0.17 2.08 -1.63; B -3.08 0.01 0.04; B -1.53 -2.67 0.04; B 1.53 2.70 0.07; B 3.11 -0.03 0.07; B 0.03 0.02 -3.11; B 1.55 -2.71 0.08; B -1.57 2.70 0.08; B 0.00 0.00 3.25; B -3.03 -1.75 0.03"}, "the highest saddle, in r²SCAN": {"on a hop in which": "the guest moves 1.82 Å", "guest's nearest atoms' distances, Å": {"B": [2.09, 2.09, 2.09, 2.09], "Ti": [2.17, 2.17, 2.66, 2.66]}, "guest's Bader charge, e": -0.85, "guest's Bader volume, Å³": 15.1, "guest's moment, μB": 0.0, "relaxation volume, Å³": 28.8, "atoms around the guest (x y z from it, Å)": "B 0.00 -0.93 1.87; B 0.00 0.93 1.87; B 0.00 0.93 -1.87; B 0.00 -0.93 -1.87; Ti 2.17 0.00 0.00; Ti -2.17 0.00 0.00; Ti 0.00 -2.66 0.00; Ti 0.00 2.66 0.00; B 1.55 1.75 1.68; B -1.55 -1.75 1.68; B 1.55 -1.75 1.68; B -1.55 1.75 1.68; B 1.55 1.75 -1.68; B -1.55 -1.75 -1.68; B 1.55 -1.75 -1.68; B -1.55 1.75 -1.68"}, "path": {"about": "Energies here are r²SCAN's with the quicker settings, over form A, which is the lowest with the final ones. These hops can be repeated without end, and each round advances the guest by 1.51 Å along [1 1 0] on average.", "forms": {"A": {"energy, eV": 0.0, "form": "The guest is on a site of B, 0.03 Å from its centre. An atom of B (2.1 Å from the guest) lies off the sites, 1.68 Å from an atom of B."}, "B": {"energy, eV": 2.43, "form": "The guest lies off the sites, 1.61 Å from the nearest."}}, "hops": [{"from": "B", "to": "B", "in which": "the guest moves 1.82 Å", "top, eV": 2.81}]}, "run_times": ["r²SCAN relaxation of the perfect supercell, in our DFT code (192 atoms): 76 s on 16 vCPUs (AMD EPYC).", "r²SCAN single points at the full cutoff, on the fine mesh with a search for lower electronic states, and on the coarse mesh, in our DFT code, 5 runs (192 to 193 atoms): 765 to 2,315 s each on 16 vCPUs (AMD EPYC, Intel Xeon).", "single points in PBEsol, RPBE, optB86b-vdW, in our DFT code, 2 runs (192 to 193 atoms): 139 to 784 s each on 8 vCPUs (AMD EPYC).", "relaxations of a reference crystal or molecule in each functional, in our DFT code, 8 runs (1 to 36 atoms): 7 to 37 s each on 8 vCPUs (AMD EPYC, Intel Xeon).", "a search for forms and paths with the learned potential PET-OMat-S 1.0, which only proposes structures (193 atoms): 2,590 s on 8 vCPUs (AMD EPYC).", "a stretch of the search for the lowest path, which is many r²SCAN relaxations and elastic bands, in our DFT code, 3 runs (193 atoms): 735 to 2,962 s each on 16 vCPUs (AMD EPYC, Intel Xeon)."]}